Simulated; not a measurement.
{"formula": "V7C3", "space_group": "Pnma", "property": "plasma frequency and Fermi velocity", "method": {"name": "r²SCAN", "program": "The DFT code and BoltzTraP2 26.3.1", "known_error": "In our tests on 28 metals, its plasma frequencies missed the measured ones by 13% in the median and were mostly too high, most of all in the magnets Fe and FeSn, at 1.7 and 2.6 times the measured."}, "notes": ["BoltzTraP2 interpolated the bands from 1575 irreducible k-points. The sums over the Fermi surface are at 300 K, without spin–orbit coupling. The plasma frequency is Drude's, unscreened. All electrons are taken to have one mean free path λ, which isn't calculated. Correlations that make electrons heavier are left out."], "structure": {"cell": {"a": 4.393, "b": 7.293, "c": 12.833}, "sites": [["V", "4c", -0.007, 0.25, 0.1189], ["V", "4c", 0.2594, 0.25, 0.5823], ["V", "4c", 0.2597, 0.25, 0.7816], ["V", "8d", 0.0176, 0.5588, 0.6842], ["V", "8d", 0.246, 0.5633, 0.4732], ["C", "4c", 0.0269, 0.25, 0.4385], ["C", "8d", 0.0263, 0.5318, 0.1617]], "relaxed_in": "r²SCAN", "starting_structure": "a guess, made by putting other elements into another crystal's structure, and relaxing or resizing it with learned potentials"}, "values": {"plasma_frequency_eV": 1.84, "rms_fermi_velocity_1e5_m_per_s": 1.5, "resistivity_times_mean_free_path_1e-16_ohm_m2": 23.4, "lowest_plasma_frequency_eV": 1.74, "highest_plasma_frequency_eV": 1.98, "resistivity_times_mean_free_path_along_best_axis_1e-16_ohm_m2": 21.0, "resistivity_times_mean_free_path_along_worst_axis_1e-16_ohm_m2": 25.7}, "ground_state": {"method": "r²SCAN", "program": "dft", "energy_above_hull_meV_per_atom": 79, "magnetic_order": "none"}, "notes_on_the_results": {"notes": ["The plasma frequency is 1.98 eV along a, 1.79 along b and 1.74 along c, with a root mean square of 1.84. On their own k-mesh, these sums have 0.60 states per eV and atom at the Fermi level.", "The resistivity times λ is 21.0 × 10⁻¹⁶ Ω m² along a, 24.0 along b and 25.7 along c, with a harmonic mean of 23.4."]}, "run_times": {"this_property": ["r²SCAN single point with band energies, 12 runs (40 atoms, 112 k-points): from 38 s (bands at 46 k-points) to 3.7 min (bands at 525 k-points) on 16 vCPUs, summing to 24 min.", "BoltzTraP2, band interpolation and Boltzmann transport, 5 runs (40 atoms): from 3 s (16 bands, 46 irreducible k-points) to 15 s (17 bands, 1,575 irreducible k-points) on 4 vCPUs (AMD EPYC), summing to 29 s.", "Together these used 6.4 vCPU-hours."]}}